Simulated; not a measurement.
{"formula": "FrNa2SbS4", "space_group": "I-42m", "property": "effective masses", "method": {"name": "r²SCAN+rVV10 without spin–orbit coupling or phonons, as the bare bands' conductivity masses, averaged over each edge's carriers at 300 K", "program": "The DFT code and BoltzTraP2 26.3.1", "known_error": "In our tests against HSE06 with spin–orbit coupling, r²SCAN's mean masses were 8% off for the electrons of 12 semiconductors and 13% off for the holes of nine, which were mostly too light."}, "notes": ["A carrier's mass is the harmonic mean over directions.", "The distance to the next band is the least at one k-point, among the states within 0.1 eV of the edge.", "Spin–orbit coupling on its heavy atoms can change the masses markedly.", "Coordinates of k are in the reciprocal axes of the conventional cell.", "The remaining notes are on the crystal's structure and ground state.", "Nearly all the compounds of Fr from which the hull is built are copies of like elements' compounds, so a missing competing phase is likelier than usual.", "The gap in r²SCAN+rVV10 is typically 20 to 30% too narrow, by our tests."], "caution": "Some of these results are doubtful; see the notes after them.", "values": {"electron_mass_mₑ": 1.0, "electron_masses_by_direction_mₑ": {"in the ab plane": 1.1, "along c": 0.87}, "electron_density_of_states_mass_mₑ": 1.2, "effective_density_of_conduction_states_at_300_K_per_cm3": 3.1e+19, "conduction_bottom_at": "zone-boundary point k = (0, 0, 1)", "distance_to_the_next_conduction_band_eV": 1.81, "hole_mass_mₑ": 2.1, "hole_masses_by_direction_mₑ": {"in the ab plane": 1.7, "along c": 4.4}, "hole_density_of_states_mass_mₑ": 4.8, "effective_density_of_valence_states_at_300_K_per_cm3": 2.6e+20, "valence_top_at": "zone-boundary point k = (0.5, 0.5, 0)", "distance_to_the_next_valence_band_eV": 0.0}, "structure": {"cell": {"a": 7.339, "c": 8.926}, "sites": [["Fr", "2a", 0, 0, 0], ["Na", "4d", 0, 0.5, 0.25], ["Sb", "2b", 0, 0, 0.5], ["S", "8i", 0.1858, 0.1858, 0.3511]], "relaxed_in": "r²SCAN+rVV10", "starting_structure": "a guess, made by putting other elements into another crystal's structure, with its cell estimated from like compounds, by learned potentials and a fit to DFT's volumes"}, "ground_state": {"method": "r²SCAN+rVV10", "program": "dft", "energy_above_hull_meV_per_atom": 12, "magnetic_order": "none"}, "notes_on_the_results": {"notes": ["HSE06 puts the conduction bottom at Γ, so the electrons' masses may differ from these.", "With spin–orbit coupling the valence top is at Γ, so the holes' masses may differ from these."]}, "run_times": {"this_property": ["r²SCAN+rVV10 single point with band energies (8 atoms, 45 k-points, bands at 30 k-points): 16 s on 4 vCPUs (AMD EPYC).", "r²SCAN+rVV10 single point with band energies, 4 runs (8 atoms, 45 k-points): from 20 s (bands at 169 k-points) to 41 s (bands at 320 k-points) on 16 vCPUs (Intel Xeon), summing to 1.9 min.", "BoltzTraP2, band interpolation and Boltzmann transport (8 atoms, 5 bands, 416 irreducible k-points): 5 s on 4 vCPUs (Intel Xeon).", "Together these used 32 vCPU-minutes."]}}